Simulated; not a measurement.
{"material": "I4₁/a CaZnF₄(001) on I-42m Zr₃GeO₈(001)", "family": "junctions of semiconductors and insulators", "design": {"substrate": "Zr3GeO8", "film": "CaZnF4", "fit": 1}, "method": "One abrupt interface between two stoichiometric slabs in vacuum, at 0 K, with the film strained to the substrate. Indices are on the axes of each space group's standard setting. Each crystal was relaxed beforehand in r²SCAN+rVV10 in VASP. The learned potential PET-MAD ranked its faces and endings, and with D3 chose the arrangement, and but for magnetic metals and some other magnets set the film's thinning and inner displacements and each slab's far face, which DFT holds as they are. r²SCAN+rVV10 in our DFT code (PAW, 480 eV, dipole correction) relaxed up to 6 Å on each side of the interface, and the same atoms of each slab alone, for up to three pairs of endings. The values are those of the pair with the highest work of separation less the cost of its two cuts, which is the potential's less what the bare slabs gain in DFT. Band edges are those of the unstrained bulk crystals in HSE06, plus any spin–orbit shift from r²SCAN in VASP, lined up by the atoms' potentials in each slab's middle, and followed to the interface along any field there.", "check_against_measurements": {"summary": "The valence offsets were compared with published measurements on 103 pairs, whatever face was measured, and the conduction offsets on 40, many of them derived from measured gaps. They were 0.91 and 0.93 eV off (root mean square). Half of the valence offsets were within 0.38 eV, but 19 missed by over 1 eV, and the worst by 3.9 eV. Sorted afterwards, those with a face that is said to be made neutral by a partly filled plane, or with a warning of a field, did no better than predicting no change, and those with a gap of over 6 eV were about 1.2 eV off. The work and the dipole are unchecked. About a fifth of the library was added after this comparison: most of its magnets, ordered alloys and semimetals, every crystal of over 24 atoms, and those with Pr, Nd or a noble gas.", "properties": {"valence offset": {"bar": "missed, with a mean error in a change of 0.92 eV, against a bar of 0.35 and 1.76 for predicting no change", "least_change_taken_as_resolved": "0.95 eV"}, "conduction offset": {"bar": "missed, with a mean error in a change of 0.70 eV, against a bar of 0.35 and 1.42 for predicting no change", "least_change_taken_as_resolved": "0.95 eV"}}}, "known_limit": "Our DFT code often warns that a k-mesh, which is shifted off Γ, lacks the crystal's symmetry. For 107 bulk crystals with that warning, the HSE06 gaps were within 0.1 eV of VASP's. Its effect on the slabs is untested.", "warnings": ["Nothing tests how far the two crystals would react in time, or whether this interface could be grown. Other faces, endings or oxygen contents can give very different values."], "substrate": {"formula": "Zr3GeO8", "space_group": "I-42m", "lattice_lengths_A": [5.009, 5.009, 10.454], "face": "(001)", "cells_in_the_ending": 1, "outer_planes_before_relaxing": "O₂, ZrGe at 0.9 Å, O₂ at 1.9 Å, O₂ at 2.6 Å", "on_the_relaxed_bare_face": "each element's outermost atom lies at a depth of 0.0 Å for O, 0.7 Å for Ge and 0.9 Å for Zr", "hse06_gap_eV": 5.72, "r2scan_rvv10_gap_without_spin_orbit_coupling_eV": 4.58, "spin_orbit_coupling_included": true, "bare_ionisation_energy_eV": 8.66, "bare_electron_affinity_eV": 2.94}, "film": {"formula": "CaZnF4", "space_group": "I4_1/a", "lattice_lengths_A": [5.239, 5.239, 10.921], "face": "(001)", "cells_in_the_ending": 1, "outer_planes_before_relaxing": "F₂, CaZn at 1.0 Å, F₂ at 2.0 Å, F₂ at 2.7 Å", "on_the_relaxed_bare_face": "each element's outermost atom lies at a depth of 0.0 Å for F, 0.9 Å for Zn and 1.1 Å for Ca", "note": "The lattice lengths are the unstrained crystal's, and the bare levels the strained film's.", "hse06_gap_eV": 7.82, "r2scan_rvv10_gap_without_spin_orbit_coupling_eV": 6.02, "spin_orbit_coupling_included": true, "bare_ionisation_energy_eV": 10.51, "bare_electron_affinity_eV": 2.69}, "fit": "1 cell of CaZnF₄(001) on 1 of Zr₃GeO₈(001), with [010] along [100], in 25.1 Å² and 90 atoms; the film is strained by −4.4% and −4.4% in the plane and +4.4% along its normal", "values": {"valence_offset_eV": -1.69, "conduction_offset_eV": 0.42, "work_of_separation_J_per_m2": 2.12, "shortest_distance_across_A": 2.06, "interface_dipole_eV": 0.16, "alignment": "straddling (type I), with the lower conduction edge in Zr₃GeO₈ and the higher valence edge in Zr₃GeO₈"}, "standard_errors": {}, "definitions": {"valence_offset_eV": "The film's valence edge less the substrate's.", "conduction_offset_eV": "The film's conduction edge less the substrate's.", "work_of_separation_J_per_m2": "The energy to part the interface into two relaxed slabs, with the film still strained.", "shortest_distance_across_A": "The shortest distance between an atom of the substrate and one of the film.", "interface_dipole_eV": "How far joining raises the film's levels against the substrate's, from where a common vacuum level puts them."}, "search": ["the learned potential PET-MAD, with D3's dispersion, relaxed 32 placings of 2 pairs of endings, and has a work of separation of 2.09 J/m² for this one", "Zr₃GeO₈ ends, before relaxing and in one cell of its face, in O₂, ZrGe at 0.9 Å, O₂ at 1.9 Å, O₂ at 2.6 Å", "CaZnF₄ ends, before relaxing and in one cell of its face, in F₂, CaZn at 1.0 Å, F₂ at 2.0 Å, F₂ at 2.7 Å"], "other_endings": ["in the same DFT with Zr₃GeO₈ ending in O₂, Zr₂ at 1.0 Å, O₂ at 1.9 Å, O₂ at 2.6 Å, which ranks 0.13 J/m² behind: valence offset −1.84 eV, conduction offset +0.27 eV, dipole −0.15 eV and work of separation 1.98 J/m², with a bare ionisation energy of 8.82 eV for Zr₃GeO₈ and Zn–O nearest across (its joined cell's furthest atom, of F, moved 0.73 Å)"], "bonding": "shortest distance across 2.06 Å (Zn–O, the film's atom first); contacts within 1.17 times their covalent radii and 0.7 Å of both atoms' shortest: Zn–O 4.0 per nm² at 2.06 Å, F–Zr 8.0 per nm² at 2.16–2.20 Å, Ca–O 4.0 per nm² at 2.39 Å", "structure": {"cell_A": [[5.009, 0.0, 0.0], [0.0, 5.009, 0.0], [0.0, 0.0, 53.76]], "symbols": "O O Zr Zr O O O O Zr Ge O O O O Zr Zr O O O O Zr Ge O O O O Zr Zr O O O O Zr Ge O O O O Zr Zr O O O O Zr Ge O O F F Ca Zn F F F F Ca Zn F F F F Ca Zn F F F F Ca Zn F F F F Ca Zn F F F F Ca Zn F F F F Ca Zn F F", "substrate_atoms": 48, "positions_from_the_learned_potential_A": [[1.16, 1.18, 6.81], [3.84, 3.85, 6.81], [5.0, 2.51, 7.77], [2.5, 0.01, 7.77], [3.5, 1.51, 8.66], [1.5, 3.51, 8.66], [1.07, 1.08, 9.49], [3.94, 3.93, 9.49], [2.5, 2.51, 10.38], [5.01, 0.0, 10.4], [1.08, 3.93, 11.31], [3.93, 1.08, 11.31], [3.49, 3.49, 12.05], [1.52, 1.52, 12.05], [2.5, 0.0, 13.01], [0.0, 2.5, 13.01], [0.99, 4.02, 13.96], [4.02, 0.99, 13.96], [3.57, 3.57, 14.68], [1.44, 1.44, 14.68], [0.0, 0.0, 15.62], [2.5, 2.5, 15.62], [3.57, 1.44, 16.56], [1.44, 3.57, 16.56], [0.99, 0.99, 17.28], [4.02, 4.02, 17.28], [0.0, 2.5, 18.23], [2.5, 0.0, 18.23], [3.49, 1.52, 19.19], [1.52, 3.49, 19.19], [1.07, 1.07, 19.91], [3.94, 3.94, 19.91], [2.5, 2.5, 20.85], [0.0, 0.0, 20.85], [1.07, 3.94, 21.77], [3.94, 1.06, 21.78], [3.49, 3.48, 22.52], [1.53, 1.52, 22.52], [2.52, 0.01, 23.46], [0.0, 2.5, 23.46], [0.99, 4.03, 24.37], [4.03, 0.98, 24.42], [3.62, 3.57, 25.18], [1.44, 1.42, 25.17], [0.03, 4.98, 26.06], [2.51, 2.5, 26.09], [3.56, 1.46, 27.05], [1.47, 3.65, 26.92], [0.82, 3.72, 46.95], [3.36, 0.83, 46.95], [4.59, 2.28, 45.84], [2.08, 4.78, 46.06], [2.97, 3.51, 44.93], [1.2, 1.05, 44.92], [3.72, 1.1, 44.05], [0.46, 3.46, 44.05], [2.08, 2.28, 43.07], [4.59, 4.78, 43.01], [0.89, 0.69, 41.99], [3.28, 3.87, 41.99], [3.29, 1.38, 41.25], [0.87, 3.19, 41.25], [2.09, 4.79, 40.19], [4.59, 2.28, 40.19], [0.49, 0.99, 39.13], [3.69, 3.58, 39.13], [1.18, 3.58, 38.4], [2.99, 0.99, 38.4], [4.59, 4.79, 37.34], [2.09, 2.28, 37.34], [3.38, 3.19, 36.28], [0.79, 1.38, 36.29], [0.79, 3.88, 35.55], [3.38, 0.69, 35.55], [4.59, 2.28, 34.49], [2.09, 4.78, 34.49], [2.99, 3.49, 33.43], [1.18, 1.07, 33.43], [3.68, 1.04, 32.73], [0.48, 3.46, 32.65], [2.12, 2.27, 31.65], [4.61, 4.82, 31.62], [1.16, 0.45, 30.73], [3.49, 3.7, 30.54], [3.62, 1.22, 29.95], [1.05, 2.95, 29.69], [2.26, 4.72, 28.9], [4.6, 2.26, 28.62], [0.9, 1.01, 27.74], [4.14, 4.06, 27.84]], "relaxed_positions_A": [[1.16, 1.18, 6.81], [3.84, 3.85, 6.81], [5.0, 2.51, 7.77], [2.5, 0.01, 7.77], [3.5, 1.51, 8.66], [1.5, 3.51, 8.66], [1.07, 1.08, 9.49], [3.94, 3.93, 9.49], [2.5, 2.51, 10.38], [5.01, 0.0, 10.4], [1.08, 3.93, 11.31], [3.93, 1.08, 11.31], [3.49, 3.49, 12.05], [1.52, 1.52, 12.05], [2.5, 0.0, 13.01], [0.0, 2.5, 13.01], [0.99, 4.02, 13.96], [4.02, 0.99, 13.96], [3.57, 3.57, 14.68], [1.44, 1.44, 14.68], [0.0, 0.0, 15.62], [2.5, 2.5, 15.62], [3.57, 1.44, 16.56], [1.44, 3.57, 16.56], [0.99, 0.99, 17.28], [4.02, 4.02, 17.28], [0.0, 2.5, 18.23], [2.5, 0.0, 18.23], [3.49, 1.52, 19.19], [1.52, 3.49, 19.19], [1.07, 1.07, 19.91], [3.94, 3.94, 19.91], [2.5, 2.5, 20.85], [0.0, 0.0, 20.85], [1.07, 3.94, 21.77], [3.94, 1.06, 21.78], [3.49, 3.48, 22.52], [1.52, 1.52, 22.52], [2.52, 0.01, 23.46], [0.0, 2.5, 23.47], [0.99, 4.03, 24.37], [4.03, 0.98, 24.42], [3.62, 3.56, 25.18], [1.43, 1.42, 25.17], [0.02, 4.98, 26.06], [2.5, 2.51, 26.1], [3.55, 1.45, 27.05], [1.46, 3.65, 26.93], [0.82, 3.72, 46.93], [3.36, 0.83, 46.93], [4.59, 2.28, 45.82], [2.09, 4.78, 46.05], [2.97, 3.51, 44.91], [1.2, 1.05, 44.91], [3.72, 1.1, 44.03], [0.46, 3.46, 44.04], [2.09, 2.28, 43.06], [4.59, 4.78, 43.0], [0.89, 0.69, 41.98], [3.28, 3.87, 41.98], [3.3, 1.37, 41.23], [0.88, 3.19, 41.24], [2.09, 4.79, 40.18], [4.59, 2.28, 40.18], [0.49, 0.99, 39.12], [3.69, 3.58, 39.12], [1.18, 3.58, 38.38], [3.0, 0.99, 38.39], [4.59, 4.79, 37.33], [2.09, 2.28, 37.33], [3.38, 3.19, 36.27], [0.79, 1.38, 36.27], [0.79, 3.88, 35.53], [3.38, 0.69, 35.54], [4.59, 2.28, 34.48], [2.09, 4.78, 34.48], [3.0, 3.49, 33.42], [1.18, 1.07, 33.42], [3.68, 1.04, 32.72], [0.48, 3.46, 32.65], [2.13, 2.27, 31.64], [4.61, 4.83, 31.62], [1.16, 0.46, 30.72], [3.49, 3.7, 30.54], [3.62, 1.23, 29.95], [1.05, 2.96, 29.69], [2.26, 4.72, 28.9], [4.6, 2.27, 28.62], [0.89, 1.01, 27.75], [4.13, 4.06, 27.84]], "largest_force_eV_per_A": 0.036}, "notes_on_the_results": {"warnings": ["In the slab of CaZnF₄, the elements' potentials have shifted from the bulk's by amounts that differ by 0.33 eV, and their mean places its edges."]}, "run_times": ["structure search with the learned potential PET-MAD and D3 (90 atoms): 289 s on 16 vCPUs (AMD EPYC).", "r²SCAN+rVV10 potentials and edges of a bulk crystal in our DFT code, 2 runs (12 atoms): 9 s each on 16 vCPUs (AMD EPYC, Intel Xeon).", "HSE06 band edges of a bulk crystal in our DFT code, 2 runs (12 atoms): 11 to 13 s each on 16 vCPUs (AMD EPYC).", "r²SCAN+rVV10 relaxation of a slab in our DFT code, 5 runs (42 to 90 atoms): 33 to 211 s each on 16 vCPUs (AMD EPYC, Intel Xeon).", "r²SCAN+rVV10 single point of a slab in our DFT code, 5 runs (42 to 90 atoms): 16 to 88 s each on 16 vCPUs (AMD EPYC)."]}